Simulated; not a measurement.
{"subject": "Diffusion of O as an interstitial along the coincidence interface of Al3Sc(111) with O-terminated α-quartz SiO2(0001)", "series": ["Interstitials diffusing along the coincidence interface of Al3Sc(111) with O-terminated α-quartz SiO2(0001), in which the moving element changes", "Diffusion of O as an interstitial along interfaces of Al3Sc (L12), in which the liner or cap changes"], "method": "Plane-wave PAW r²SCAN, at a cutoff of 540 eV, with no spin–orbit coupling, zero-point energy, tunnelling or entropy. The periodic cell has 148 sites and one defect, 10.0 Å from its images. Its size is fixed, as are the atoms at its second interface, 15.5 Å away through the Al3Sc and 10.6 Å on the other side. The perfect crystal's cell has 108 sites, and meshes that are about as dense. A learned potential proposed the defect's forms and the hops between them, some of several atoms at once, from 4.5 Å into the Al3Sc, where heights are negative, to 1.0 Å beyond the interface. The guest wasn't tried on the sites of the SiO2 or inside that, where it may lie lower. An optimiser of ours then relaxed on r²SCAN's forces the forms that might be lowest, and the forms and saddles of the lowest routes, aiming at 0.03 eV/Å, on 4 k-points and with a Gaussian smearing of 0.25 eV. Those runs had no spin. Hops in which atoms pass from site to site in a ring round the cell, or that take an antisite about half its width from the rest of the defect, were left out. Each relaxed hop was traced from end to end, in steps that move no atom by more than about 1 Å, so a short one may have no points but its ends and its top. No frequencies were calculated. Each energy is a single point on 27 k-points, with a search for lower electronic states, extrapolated from a smearing of 0.15 eV. There the program solves a few k-points and interpolates to the rest, and the search's trials take a coarser mesh. The other methods are such single points on r²SCAN's deciding structures, on 27 k-points, scaled to their own volume of Al3Sc: PBEsol (510 eV, lengths × 0.9961) and RPBE (510 eV, lengths × 1.0128). Lengths, charges and moments are r²SCAN's. A route is a chain of hops that carries O on without end, at least partly along the named direction, and its migration barrier is its highest point over that defect's lowest form. Each migration barrier counts from the lowest state in its own cell, so where the interface binds the mover it can have a higher one than the crystal and still carry more.", "known_errors": "In random cases without a gap, a second search, twice as hard and on another potential, changed the easiest direction's value by 0.03 eV on average (2% of the mean value), and by over 0.1 eV in 4 of 32, and the other direction's by 0.02 eV on average (1% of the mean value), and by over 0.1 eV in 3 of 32. In tests, mostly of metals' grain boundaries, a new search in a cell of about twice the area changed the easiest direction's value by 0.15 eV on average (8% of the mean value), and by over 0.1 eV in 7 of 12, and the other direction's by 0.13 eV on average (6% of the mean value), and by over 0.1 eV in 3 of 11. One ordered boundary or interface at 0 K isn't a real one, which is more disordered and has many routes.", "lab_check": "This sort missed its lab check, of activation energies along wires' interfaces. Differences between liners or caps were off by 0.39 eV, or 128% of their measured size. Real liners and caps are often amorphous, and ours are crystals.", "clean_interface": {"method": "r²SCAN", "surface_cells_of_wire_and_partner": [3, 4], "angle_between_their_shortest_lattice_vectors_deg": 30.0, "wire_strain_percent": 0, "partner_principal_strains_percent": [1.7, 1.7], "wire_thickness_A": 15.5, "partner_thickness_A": 10.6, "wire_atoms_in_a_full_layer": 12, "wire_atoms_added_at_the_interface": 8, "wires_outer_layers": [{"atoms": 8, "spacing_from_the_partners_first_layer_A": 1.27}], "pairs_across_the_interface": {"Al-O": {"shortest_A": 1.75, "within_2.24_A": {"pairs_per_nm2": 10.4, "mean_A": 1.86}}, "Al-Si": {"shortest_A": 2.98}, "Sc-O": {"shortest_A": 2.05, "within_2.83_A": {"pairs_per_nm2": 6.9, "mean_A": 2.21}}, "Sc-Si": {"shortest_A": 3.06, "within_3.37_A": {"pairs_per_nm2": 2.3, "mean_A": 3.07}}}, "work_of_parting_one_layer_within_the_wire_J_m2": 2.08, "partner": "Every layer of it has distorted, by 0.23 to 0.9 Å.", "found_by": "learned potentials' searches over translations and the number of the wire's formula units, with the lowest forms relaxed in r²SCAN. The orientation and termination were chosen, and the interface was kept sharp."}, "doubts": ["Some of these results are doubtful; see the notes after them."], "in_the_perfect_crystal": [{"defect": "O as an interstitial", "searched": {"PET-MAD": {"starts": 25, "forms": 2, "paths": 33}, "r²SCAN": {"forms": 2, "paths": 3, "further_tops_looked_at": 2}}, "forms": [{"form": "A", "O": {"neighbours_A": {"Al": [1.82, 1.82, 1.82], "Sc": [2.12]}, "next_atom_beyond_those_A": 3.19, "Voronoi_volume_A3": 10.5, "Bader_charge_e": -1.87}, "over_the_lowest_form_eV": {"r²SCAN": 0.0}}, {"form": "B", "O": {"neighbours_A": {"Al": [1.76, 1.76], "Sc": [2.21, 2.21]}, "next_atom_beyond_those_A": 2.9, "Voronoi_volume_A3": 10.5, "Bader_charge_e": -1.8}, "over_the_lowest_form_eV": {"r²SCAN": 0.34}}], "main_hops": [{"hop": 1, "between_forms": ["A", "B"], "atoms_that_move_A": [["O", 1.13]], "O_at_the_top": {"neighbours_A": {"Al": [1.76, 1.76]}, "next_atom_beyond_those_A": 2.16, "Voronoi_volume_A3": 10.7, "Bader_charge_e": -1.82}, "top_over_its_two_ends_eV": {"r²SCAN": [0.46, 0.12]}, "top_over_the_lowest_form_eV": {"r²SCAN": 0.46}}, {"hop": 2, "between_forms": ["A", "B"], "atoms_that_move_A": [["O", 2.09]], "O_at_the_top": {"neighbours_A": {"Al": [1.82, 2.06, 2.07], "Sc": [2.18, 2.18]}, "next_atom_beyond_those_A": 2.62, "Voronoi_volume_A3": 9.7, "Bader_charge_e": -1.87}, "top_over_its_two_ends_eV": {"r²SCAN": [0.59, 0.25]}, "top_over_the_lowest_form_eV": {"r²SCAN": 0.59}}], "lowest_route_in_any_direction": {"hops_in_a_repeat": 4, "repeat_A": 4.09, "highest_hop": 2, "migration_barrier_eV": {"r²SCAN": 0.59, "PBEsol": 0.43, "RPBE": 0.52}}}], "at_the_interface": [{"defect": "O as an interstitial", "searched": {"PET-MAD": {"starts": 217, "paths": 524}, "r²SCAN": {"paths": 16, "further_tops_looked_at": 26}}, "main_hops": [{"hop": 1, "between_forms": ["D", "E"], "atoms_that_move_A": [["O", 1.63]], "O_at_the_top": {"height_A": -1.6, "neighbours_A": {"Al": [1.77, 1.84]}, "next_atom_beyond_those_A": 2.34, "Voronoi_volume_A3": 14.3}, "top_over_its_two_ends_eV": {"r²SCAN": [1.03, 0.4]}, "top_over_the_lowest_form_eV": {"r²SCAN": 1.43}}, {"hop": 2, "between_forms": ["H", "E"], "atoms_that_move_A": [["O", 1.37]], "O_at_the_top": {"height_A": -1.74, "neighbours_A": {"Al": [1.8, 1.86, 2.34], "Sc": [2.19]}, "next_atom_beyond_those_A": 2.77, "Voronoi_volume_A3": 13.5}, "top_over_its_two_ends_eV": {"r²SCAN": [0.08, 0.53]}, "top_over_the_lowest_form_eV": {"r²SCAN": 1.56}}, {"hop": 3, "between_forms": ["G", "F"], "atoms_that_move_A": [["O", 2.94]], "O_at_the_top": {"height_A": -1.85, "neighbours_A": {"Al": [1.87, 2.18], "Sc": [1.99, 2.1]}, "next_atom_beyond_those_A": 2.54, "Voronoi_volume_A3": 12.2}, "top_over_its_two_ends_eV": {"r²SCAN": [0.47, 0.51]}, "top_over_the_lowest_form_eV": {"r²SCAN": 1.59}}, {"hop": 4, "between_forms": ["C", "H"], "atoms_that_move_A": [["O", 2.39], ["Al", 1.44]], "O_at_the_top": {"height_A": -1.57, "neighbours_A": {"Al": [1.85, 1.88, 1.95]}, "next_atom_beyond_those_A": 2.67, "Voronoi_volume_A3": 12.6}, "top_over_its_two_ends_eV": {"r²SCAN": [1.66, 0.26]}, "top_over_the_lowest_form_eV": {"r²SCAN": 1.75}}], "lowest_route_along_[10-1]": {"hops_in_a_repeat": 12, "repeat_A": {"[10-1]": 8.67, "[-12-1]": 5.01}, "highest_hop": 4, "migration_barrier_eV": {"r²SCAN": 1.75, "PBEsol": 1.42, "RPBE": 1.74}}, "lowest_route_along_[-12-1]": {"hops_in_a_repeat": 12, "repeat_A": {"[10-1]": 8.67, "[-12-1]": 5.01}, "highest_hop": 4, "migration_barrier_eV": {"r²SCAN": 1.75, "PBEsol": 1.42, "RPBE": 1.74}}}], "result": {"in the perfect crystal": {"migration_barrier_eV": {"r²SCAN": 0.59, "PBEsol": 0.43, "RPBE": 0.52}}, "along [10-1]": {"migration_barrier_eV": {"r²SCAN": 1.75, "PBEsol": 1.42, "RPBE": 1.74}}, "along [-12-1]": {"migration_barrier_eV": {"r²SCAN": 1.75, "PBEsol": 1.42, "RPBE": 1.74}}, "segregation_energy_eV_negative_if_bound": {"r²SCAN": -2.32, "PBEsol": -1.93, "RPBE": -2.3}, "easiest_top_over_the_lowest_state_in_the_perfect_crystal_eV": {"r²SCAN": -0.57, "PBEsol": -0.51, "RPBE": -0.56}, "easiest_direction_less_the_perfect_crystal_eV": {"r²SCAN": 1.16, "PBEsol": 0.99, "RPBE": 1.22}, "with_the_segregation_energy_counted": {"about": "That difference plus the segregation energy is the change in the activation energy of the flux that this defect carries, while it's dilute and in equilibrium with the perfect crystal. A strongly bound one soon fills its sites, and then gains less. Another defect may carry more.", "easiest_direction_less_the_perfect_crystal_eV": {"r²SCAN": -1.16, "PBEsol": -0.93, "RPBE": -1.08}, "agreement": "The methods agree on the sign. In r²SCAN, PBEsol and RPBE that flux has a lower activation energy along the interface. They span 0.23 eV, or 20% of the largest."}, "log10_rates": {"about": "The common logarithm of (kT/h) exp(−E/kT), per second, with that migration barrier as E. The prefactor is assumed, and entropies and correlation are left out, so it may be off by a few powers of ten. It's for a defect that is already there.", "at_100_C": {"perfect crystal": {"r²SCAN": 4.9, "PBEsol": 7.1, "RPBE": 5.9, "spread": 2.2}}, "at_400_C": {"perfect crystal": {"r²SCAN": 8.7, "PBEsol": 9.9, "RPBE": 9.3, "spread": 1.2}}}}, "structures": {"of": "O as an interstitial, at the interface, relaxed in r²SCAN", "cell_A": [[8.6688, 5.0049, 0.0], [-8.6688, 5.0049, 0.0], [-0.9895, 0.6145, 26.0755]], "interface_at_z_A": 13.04, "symbols": "Sc Al Al Al Sc Al Al Al Sc Al Al Al Si Si Si Si O O O O O O O O Sc Al Al Al Sc Al Al Al Sc Al Al Al Sc Al Al Al Sc Al Al Al Sc Al Al Al Sc Al Al Al Sc Al Al Al Sc Al Al Al Sc Al Al Al Sc Al Al Al Sc Al Al Al Sc Al Al Al Sc Al Al Al Sc Al Al Al O O O O O O O O Si Si Si Si O O O O O O O O Si Si Si Si O O O O O O O O Si Si Si Si O O O O O O O O Si Si Si Si O O O O O O O O Al Al Sc Sc Al Al Al Al O", "lowest_form_A": [[6.62, 5.9, 24.07], [-0.45, 3.31, 24.2], [0.95, 0.93, 24.43], [4.86, -1.76, 24.42], [3.77, 0.8, 24.43], [5.02, 3.24, 24.4], [6.53, 0.67, 23.71], [2.22, 3.28, 23.62], [0.77, 5.94, 24.16], [2.31, 8.43, 23.85], [3.84, 5.72, 24.38], [-0.73, 8.46, 24.28], [2.35, 1.06, 21.57], [6.81, -1.49, 21.54], [7.24, 3.11, 21.75], [2.38, 6.01, 21.69], [2.1, 2.58, 21.96], [6.52, -0.01, 22.06], [7.32, 4.43, 22.68], [1.9, 7.37, 22.42], [2.56, 5.07, 23.05], [7.75, 2.05, 22.97], [7.21, -2.46, 22.8], [2.21, 0.18, 22.99], [1.81, 8.46, 0.43], [3.25, 0.98, 0.57], [4.7, -1.48, 0.62], [0.34, 1.04, 0.49], [7.59, -1.43, 0.39], [0.36, 6.02, 0.48], [1.83, 3.57, 0.48], [6.13, 1.04, 0.6], [4.67, 3.48, 0.63], [6.17, 6.0, 0.56], [7.55, 3.54, 0.47], [3.31, 6.01, 0.42], [4.68, 6.81, 2.88], [6.15, -0.7, 2.87], [7.59, -3.17, 2.84], [3.23, -0.69, 2.87], [1.8, 1.83, 2.85], [3.23, 4.34, 2.87], [4.69, 1.81, 2.91], [0.35, 4.33, 2.83], [7.59, 1.84, 2.86], [0.36, 9.34, 2.84], [1.8, 6.82, 2.84], [6.14, 4.33, 2.9], [7.58, 5.15, 5.19], [0.35, 2.64, 5.2], [1.79, 0.13, 5.2], [6.14, -2.37, 5.22], [4.68, 0.12, 5.21], [6.13, 2.63, 5.22], [7.58, 0.14, 5.21], [3.24, 2.64, 5.22], [1.8, 5.15, 5.21], [3.24, 7.64, 5.23], [4.69, 5.14, 5.24], [0.36, 7.65, 5.2], [1.76, 8.44, 7.58], [3.24, 0.92, 7.54], [4.67, -1.57, 7.58], [0.3, 0.93, 7.56], [7.58, -1.54, 7.57], [0.37, 5.94, 7.55], [1.79, 3.46, 7.55], [6.08, 0.91, 7.54], [4.66, 3.44, 7.59], [6.13, 5.95, 7.57], [7.56, 3.46, 7.52], [3.24, 5.96, 7.61], [4.73, 6.75, 9.96], [6.13, -0.78, 9.95], [7.58, -3.19, 9.97], [3.2, -0.8, 9.9], [1.8, 1.77, 9.82], [3.2, 4.29, 10.05], [4.68, 1.72, 9.93], [0.36, 4.28, 9.99], [7.56, 1.73, 9.77], [0.3, 9.28, 9.94], [1.82, 6.74, 10.24], [6.13, 4.25, 9.87], [3.7, 3.28, 13.47], [-0.48, 5.45, 13.81], [0.34, 0.16, 13.44], [4.16, -2.14, 13.38], [1.1, 3.43, 13.5], [5.36, 1.3, 13.34], [5.54, 5.67, 13.41], [1.55, 8.11, 14.53], [0.29, 4.27, 14.57], [4.43, 2.13, 14.39], [4.75, 6.72, 14.39], [0.52, 9.28, 14.82], [3.4, 1.06, 15.04], [7.96, -1.77, 15.32], [7.72, 3.72, 15.2], [3.54, 5.87, 15.02], [1.21, 4.9, 15.76], [5.27, 2.86, 15.54], [5.54, -2.56, 15.57], [1.05, 0.28, 15.97], [2.56, 0.69, 16.39], [6.79, -1.92, 16.38], [6.62, 3.3, 16.29], [2.55, 5.57, 16.28], [2.54, 1.98, 17.32], [6.43, -0.47, 17.02], [6.25, 4.62, 17.14], [2.24, 6.95, 17.04], [3.27, 4.54, 17.32], [7.12, 2.09, 17.22], [7.19, -2.94, 17.57], [3.24, -0.57, 17.13], [2.88, 3.26, 18.23], [6.93, 0.71, 18.02], [6.95, 5.61, 18.2], [2.87, 8.1, 17.97], [4.13, 2.91, 19.19], [-0.32, 5.35, 18.68], [-0.31, 9.97, 18.61], [4.23, 7.53, 18.63], [1.57, 3.57, 19.09], [5.81, 0.89, 19.18], [5.97, 5.74, 19.49], [1.79, 8.42, 19.12], [0.43, 4.44, 19.79], [4.9, 1.83, 20.12], [4.84, 6.8, 19.94], [0.58, 9.27, 19.75], [3.82, 0.89, 20.9], [-0.66, 3.47, 20.46], [-0.35, 8.23, 20.56], [3.68, 6.02, 20.76], [1.11, 5.42, 20.89], [5.81, 2.69, 21.15], [5.46, -2.09, 20.89], [1.2, 0.44, 20.63], [-0.04, 6.03, 12.24], [4.65, 4.4, 12.33], [4.56, -0.33, 12.32], [7.31, -4.88, 12.32], [2.4, 7.97, 13.01], [6.32, 2.35, 12.1], [2.21, 2.93, 12.32], [1.69, 0.3, 12.13], [1.65, -3.36, 12.14]], "top_of_the_easiest_route_A": [[6.62, 5.9, 24.07], [-0.45, 3.31, 24.2], [0.95, 0.93, 24.43], [4.86, -1.76, 24.42], [3.77, 0.8, 24.43], [5.02, 3.24, 24.4], [6.53, 0.67, 23.71], [2.22, 3.28, 23.62], [0.77, 5.94, 24.16], [2.31, 8.43, 23.85], [3.84, 5.72, 24.38], [-0.73, 8.46, 24.28], [2.35, 1.06, 21.57], [6.81, -1.49, 21.54], [7.24, 3.11, 21.75], [2.38, 6.01, 21.69], [2.1, 2.58, 21.96], [6.52, -0.01, 22.06], [7.32, 4.43, 22.68], [1.9, 7.37, 22.42], [2.56, 5.07, 23.05], [7.75, 2.05, 22.97], [7.21, -2.46, 22.8], [2.21, 0.18, 22.99], [1.81, 8.48, 0.44], [3.25, 0.99, 0.58], [4.7, -1.48, 0.63], [0.34, 1.05, 0.51], [7.58, -1.42, 0.4], [0.35, 6.03, 0.5], [1.83, 3.58, 0.5], [6.13, 1.06, 0.62], [4.66, 3.49, 0.64], [6.17, 6.01, 0.57], [7.55, 3.55, 0.48], [3.31, 6.02, 0.43], [4.68, 6.83, 2.9], [6.15, -0.68, 2.9], [7.58, -3.14, 2.86], [3.23, -0.68, 2.9], [1.8, 1.85, 2.87], [3.22, 4.36, 2.9], [4.69, 1.83, 2.93], [0.34, 4.35, 2.86], [7.58, 1.86, 2.88], [0.36, 9.36, 2.86], [1.8, 6.84, 2.87], [6.13, 4.35, 2.92], [7.57, 5.18, 5.22], [0.34, 2.68, 5.24], [1.79, 0.16, 5.23], [6.13, -2.34, 5.25], [4.68, 0.14, 5.26], [6.12, 2.66, 5.25], [7.57, 0.16, 5.25], [3.23, 2.66, 5.25], [1.79, 5.17, 5.26], [3.24, 7.65, 5.27], [4.68, 5.17, 5.27], [0.36, 7.68, 5.22], [1.77, 8.45, 7.6], [3.23, 0.95, 7.58], [4.66, -1.54, 7.64], [0.32, 0.97, 7.58], [7.55, -1.5, 7.65], [0.33, 5.97, 7.61], [1.78, 3.49, 7.6], [6.08, 0.95, 7.61], [4.65, 3.47, 7.64], [6.1, 5.99, 7.6], [7.56, 3.5, 7.52], [3.23, 5.97, 7.67], [4.68, 6.84, 10.02], [6.25, -0.8, 10.35], [7.58, -3.29, 9.93], [3.15, -0.73, 9.94], [1.82, 1.84, 9.86], [3.24, 4.35, 10.2], [4.68, 1.71, 9.97], [0.39, 4.26, 10.08], [7.54, 1.85, 9.82], [0.31, 9.31, 9.91], [1.73, 6.76, 10.24], [6.22, 4.34, 9.85], [3.37, 3.18, 13.83], [-0.31, 5.64, 13.98], [0.08, 0.41, 13.36], [3.91, -1.97, 13.45], [0.8, 3.34, 13.37], [5.33, 1.47, 13.38], [5.86, 6.29, 13.5], [1.2, 8.09, 14.01], [0.3, 4.31, 14.58], [4.36, 2.15, 14.52], [4.68, 6.98, 14.42], [0.34, 9.32, 14.57], [3.57, 0.83, 15.07], [7.78, -1.71, 15.14], [7.61, 3.75, 15.13], [3.67, 5.85, 15.0], [1.38, 4.66, 15.71], [5.22, 2.8, 15.7], [5.33, -2.24, 15.67], [1.09, 0.15, 15.76], [2.55, 0.58, 16.31], [6.7, -1.78, 16.37], [6.6, 3.36, 16.31], [2.67, 5.48, 16.22], [2.48, 1.93, 17.19], [6.53, -0.31, 17.0], [6.25, 4.72, 17.11], [2.25, 6.87, 16.93], [3.33, 4.48, 17.32], [7.2, 2.24, 17.31], [7.18, -2.85, 17.47], [3.15, -0.63, 17.19], [2.86, 3.17, 18.16], [7.0, 0.82, 18.06], [6.96, 5.7, 18.16], [2.79, 8.01, 17.94], [4.08, 2.8, 19.14], [-0.25, 5.39, 18.68], [-0.29, 10.07, 18.58], [4.14, 7.47, 18.64], [1.55, 3.52, 19.02], [5.88, 0.9, 19.22], [6.0, 5.82, 19.46], [1.66, 8.3, 19.05], [0.45, 4.42, 19.77], [4.9, 1.81, 20.13], [4.83, 6.82, 19.94], [0.56, 9.27, 19.7], [3.84, 0.88, 20.94], [-0.66, 3.47, 20.45], [-0.4, 8.27, 20.53], [3.71, 6.01, 20.8], [1.14, 5.39, 20.87], [5.8, 2.72, 21.15], [5.45, -2.06, 20.87], [1.26, 0.4, 20.59], [-0.34, 6.09, 12.31], [5.33, 5.0, 12.25], [4.28, -0.1, 12.46], [7.79, -2.82, 12.75], [2.26, 7.93, 12.61], [6.16, 2.57, 12.13], [2.31, 2.93, 12.44], [1.47, 0.36, 12.08], [7.81, -0.48, 11.47]]}, "notes_on_the_results": {"doubts": ["For O as an interstitial, at the interface: its lowest form also has Al, O and Sc of the clean cell over 0.7 Å from any site, as when the guest pushes an atom aside or takes its place, or the other material flexes."]}, "run_times": ["search for forms and paths on the learned potential PET-MAD (149 atoms): 7,504 s on 16 vCPUs (AMD EPYC).", "r²SCAN relaxations of forms, paths and saddles in the DFT code, 52 runs (109 to 149 atoms): 86 to 4,705 s each on 8 vCPUs (AMD EPYC, AMD EPYC 9755, Intel Xeon).", "search for forms and paths on the learned potential PET-MAD, 18 runs (109 to 149 atoms): 3 to 643 s each on 8 vCPUs (AMD EPYC, Intel Xeon).", "r²SCAN single point, with a search for lower electronic states, in the DFT code, 12 runs (149 atoms): 33 to 44 s each on one H100.", "PBEsol stresses of the perfect crystal, for its lattice, in the DFT code (4 atoms): 5 s on 16 vCPUs (AMD EPYC).", "PBEsol single point, with a search for lower electronic states, in the DFT code, 2 runs (149 atoms): 19 to 21 s each on one H100.", "RPBE stresses of the perfect crystal, for its lattice, in the DFT code (4 atoms): 5 s on 16 vCPUs (AMD EPYC).", "RPBE single point, with a search for lower electronic states, in the DFT code, 2 runs (149 atoms): 19 to 24 s each on one H100.", "r²SCAN single point, with a search for lower electronic states, in the DFT code (148 atoms): 692 s on 16 vCPUs (AMD EPYC).", "PBEsol single point, with a search for lower electronic states, in the DFT code (148 atoms): 256 s on 16 vCPUs (AMD EPYC).", "RPBE single point, with a search for lower electronic states, in the DFT code (148 atoms): 283 s on 16 vCPUs (AMD EPYC).", "r²SCAN single point, with a search for lower electronic states, in the DFT code, 5 runs (108 to 109 atoms): 304 to 815 s each on 8 vCPUs (AMD EPYC, Intel Xeon).", "PBEsol single point, with a search for lower electronic states, in the DFT code, 3 runs (108 to 109 atoms): 174 to 299 s each on 8 vCPUs (AMD EPYC, Intel Xeon).", "RPBE single point, with a search for lower electronic states, in the DFT code, 3 runs (108 to 109 atoms): 138 to 322 s each on 8 vCPUs (AMD EPYC, AMD EPYC 9755, Intel Xeon)."]}